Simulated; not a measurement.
{"interface": "coincidence interface of tetragonal MoSi2(110) with N-terminated WC-type TaN(0001)", "series": ["Clean interfaces of tetragonal MoSi2(110) with liners and caps", "Clean interfaces of conductors with N-terminated WC-type TaN(0001)"], "method": "Plane-wave PAW r²SCAN in our DFT code, at 0 K, with a smooth cutoff centred on 510 eV. The cell is a superlattice of 141 atoms and 71 Å², with no vacuum. The wire, MoSi2, has its own lattice, and its partner is strained to fit. The atoms and the period were relaxed with 3×3 k-points in the plane and 0.25 eV of Gaussian smearing. The works are from single points with 5×5 k-points and 0.2 eV, extrapolated to no smearing, each with a search for lower electronic states, magnetic ones included. The superlattice's k-points are staggered along z on purpose, for which our DFT code can warn of an asymmetric mesh. A parted cell has 13 Å of vacuum and a dipole correction, and was shaken and relaxed, with the atoms at the superlattice's second interface held. No reconstruction of a bare face was searched for. r²SCAN+rVV10, PBEsol and RPBE are single points on those structures, scaled to their own volumes of MoSi2.", "search": "The learned potentials PET-MAD-XS and PET-MAD proposed forms of a slab, in three independent searches. They made 68 relaxations and 160 short anneals, over translations of one crystal and over the number of MoSi2 formula units at the interface. DFT's low forms then had 20 anneals of 20 ps on another learned potential. The orientation and the partner's termination were chosen, and not searched. The interface was kept sharp, so mixing and reaction weren't tried. The wire's termination was chosen too, and it kept its formula, though a real interface may be richer in one of its elements. r²SCAN relaxed 21 of the forms. The lowest (on the finer mesh, where several were close), or a more symmetric one within 0.03 eV of it, was closed into the superlattice, whose second interface is as cut. That was relaxed again when shaken. Nothing there was over 0.05 eV lower.", "known_errors": "On the same structures of nine interfaces with small repeats and no magnetic metal, two of them with compound wires, VASP's r²SCAN (with rVV10 for one), on other k-points, gave works of separation within 0.05 J/m², and within 1.4%, of our DFT code's. In 12 interfaces with elemental wires that were drawn at random, and in five on SiO2, further anneals of twice the length, from another seed, found no form over 0.05 eV lower. No conductor's thickness was tested. A real liner is often amorphous, off its formula, oxidised or mixed with the wire, and a small cell has no widely spaced misfit dislocations.", "lab_check": "This sort missed its lab check, of works of adhesion. Differences between pairs were off by 1.35 J/m², or 143% of their measured size. Ours was the weakest of the one to three interfaces that we calculated for a pair. Those are at 0 K, and their bare faces can be far more reactive than real ones, while most measurements were made hot.", "doubts": ["Some of these results are doubtful; see the notes after them."], "works": {"about": "The work of adhesion parts the two materials, and leaves a perfect face of MoSi2, for which any atoms come from or go to its bulk. Where the interface had moved the partner's atoms far, its face was also relaxed as cut, and the lower one counts. The work of separation leaves each face with the atoms that it had at the interface, in the nearest minimum, which needn't be their lowest. The last work parts the wire itself, and leaves its 18 nearest atoms in the cell on the partner, in the nearest minimum. The cut just behind its first, partial layer wasn't tried, and may be weaker.", "work_of_separation_J_m2": {"r²SCAN": 3.42, "r²SCAN+rVV10": 4.0, "PBEsol": 3.59, "RPBE": 2.54}, "work_of_parting_within_the_wire_J_m2": {"r²SCAN": 4.0, "r²SCAN+rVV10": 4.55, "PBEsol": 4.35, "RPBE": 3.48}, "weaker_cut_by_the_works_of_separation_and_of_parting": {"between the materials": ["r²SCAN", "r²SCAN+rVV10", "PBEsol", "RPBE"]}}, "r²SCAN": {"surface_cells_of_wire_and_partner": [4, 9], "angle_between_their_shortest_lattice_vectors_deg": 0.1, "wire_strain_percent": 0, "partner_principal_strains_percent": [2.8, 2.5], "wire_thickness_A": 14.3, "partner_thickness_A": 10.6, "wire_atoms_in_a_full_layer": 12, "wire_atoms_added_at_the_interface": 6, "wires_outer_layers": [{"atoms": 6, "spacing_from_the_partners_first_layer_A": 1.35}, {"atoms": 12, "spacing_from_the_partners_first_layer_A": 3.45}], "pairs_across_the_interface": {"Mo-N": {"shortest_A": 2.06, "within_2.7_A": {"pairs_per_nm2": 8.5, "mean_A": 2.26}}, "Mo-Ta": {"shortest_A": 2.85, "within_3.89_A": {"pairs_per_nm2": 7.1, "mean_A": 3.18}}, "Si-N": {"shortest_A": 1.71, "within_2.18_A": {"pairs_per_nm2": 9.9, "mean_A": 1.8}}, "Si-Ta": {"shortest_A": 2.56, "within_3.37_A": {"pairs_per_nm2": 7.1, "mean_A": 2.83}}}, "layers": {"the wire's first layer": {"Mo": {"atoms": 2, "bader_charge_e": 0.88, "range_of_heights_A": 0.27}, "Si": {"atoms": 4, "bader_charge_e": 1.31, "range_of_heights_A": 0.76}}, "the wire's second layer": {"Mo": {"atoms": 4, "bader_charge_e": 0.16, "range_of_heights_A": 0.1}, "Si": {"atoms": 8, "bader_charge_e": -0.06, "range_of_heights_A": 0.19}}, "the partner's first layer": {"N": {"atoms": 9, "bader_charge_e": -1.8, "range_of_heights_A": 0.17}}, "the wire's middle": {"Mo": {"atoms": 4, "bader_charge_e": 0.16}, "Si": {"atoms": 8, "bader_charge_e": -0.08}}, "the partner's middle": {"N": {"atoms": 18, "bader_charge_e": -1.67}, "Ta": {"atoms": 9, "bader_charge_e": 1.71}}}, "work_functions_of_the_bare_faces_eV": {"wire": 4.1, "partner, as strained": 6.26}, "with_more_or_fewer_of_the_wires_atoms": {"about": "These are on the relaxations' mesh, with atoms taken from or given to bulk MoSi2. The search's slabs have only about 8 Å of the wire, with a free face, and could slide and rebuild.", "lowest_slab_found_by_atoms_added_eV": {"-6": 0.26, "-3": 0.99, "0": 0.34, "+3": 2.49, "+6": 0.0}}}, "structure": {"about": "The superlattice's repeat, relaxed in r²SCAN, in Å. The interface is at z = 12.42, with the wire below it, and x is the wire's [-111].", "cell": [[9.035, 0.0, 0.0], [4.496, 7.837, 0.0], [0.503, -0.389, 24.841]], "atoms": ["Si 5.873 7.572 1.185", "Si 3.569 1.005 1.249", "Mo 8.104 6.253 1.269", "Mo 10.378 2.327 1.269", "Si 5.822 4.967 1.305", "Si 8.127 0.988 1.306", "Si 3.604 3.630 1.306", "Si 10.359 7.566 1.307", "Mo 5.834 2.318 1.345", "Si 10.344 4.928 1.352", "Mo 12.634 6.255 1.353", "Si 8.139 3.652 1.409", "Si 9.212 6.895 3.546", "Mo 2.472 0.369 3.549", "Si 2.449 2.967 3.549", "Si 6.987 5.612 3.555", "Si 9.265 1.677 3.555", "Si 11.519 5.610 3.573", "Si 4.708 6.898 3.573", "Mo 6.987 0.377 3.576", "Mo 9.241 4.291 3.578", "Mo 4.724 4.282 3.578", "Si 4.729 1.677 3.583", "Si 6.962 2.970 3.588", "Mo 10.368 2.328 5.821", "Mo 8.108 6.247 5.821", "Si 3.580 1.011 5.826", "Si 5.833 4.936 5.828", "Si 3.604 3.645 5.829", "Si 10.377 7.562 5.832", "Si 5.849 7.561 5.834", "Si 8.105 1.014 5.834", "Mo 12.621 6.254 5.837", "Si 8.125 3.640 5.838", "Mo 5.854 2.325 5.841", "Si 10.363 4.938 5.844", "Si 6.998 5.612 8.063", "Si 9.239 6.896 8.067", "Si 2.431 2.958 8.071", "Mo 2.464 0.363 8.086", "Mo 4.711 4.306 8.093", "Mo 9.248 4.285 8.095", "Si 6.974 2.990 8.097", "Si 4.715 1.691 8.105", "Si 9.244 1.663 8.106", "Mo 6.998 0.367 8.120", "Si 11.511 5.597 8.142", "Si 4.714 6.898 8.143", "Mo 5.805 2.424 10.260", "Si 3.507 3.526 10.271", "Si 5.977 4.975 10.280", "Mo 8.144 6.240 10.290", "Si 5.715 -0.132 10.294", "Mo 10.347 2.289 10.336", "Si 8.138 3.645 10.345", "Mo 12.655 6.196 10.362", "Si 3.526 1.002 10.384", "Si 10.384 4.820 10.402", "Si 8.068 1.146 10.436", "Si 5.922 7.513 10.465", "Si 4.598 4.469 12.081", "Si 6.411 1.152 12.256", "Mo 10.750 6.406 12.292", "Mo 8.773 -0.018 12.562", "Si 8.035 5.768 12.650", "Si 10.558 2.622 12.838", "N 10.531 4.235 13.730", "N 9.132 1.796 13.761", "N 7.573 4.481 13.765", "N 9.039 6.855 13.766", "N 2.842 1.839 13.789", "N 4.533 4.363 13.790", "N 5.928 6.986 13.824", "N 6.016 1.710 13.835", "N 11.988 6.921 13.904", "Ta 4.463 0.879 15.001", "Ta 6.041 3.482 15.011", "Ta 8.981 3.524 15.050", "Ta 3.042 3.492 15.058", "Ta 1.499 0.827 15.068", "Ta 4.513 6.087 15.073", "Ta 7.562 0.905 15.089", "Ta 10.517 6.038 15.105", "Ta 7.478 6.141 15.116", "N 6.014 1.734 16.499", "N 4.528 4.349 16.506", "N 9.018 6.979 16.513", "N 3.014 1.739 16.513", "N 10.520 4.342 16.516", "N 7.515 4.360 16.517", "N 9.022 1.740 16.545", "N 12.024 6.976 16.549", "N 5.986 6.962 16.557", "Ta 4.515 0.874 17.922", "Ta 3.006 3.479 17.923", "Ta 6.013 3.479 17.930", "Ta 1.499 0.873 17.934", "Ta 4.494 6.092 17.936", "Ta 9.019 3.480 17.940", "Ta 10.519 6.100 17.942", "Ta 7.508 6.096 17.943", "Ta 7.519 0.871 17.954", "N 4.505 4.349 19.326", "N 5.990 6.962 19.329", "N 10.523 4.350 19.330", "N 3.009 1.752 19.334", "N 12.021 6.966 19.338", "N 9.023 6.970 19.341", "N 7.512 4.353 19.351", "N 9.029 1.745 19.356", "N 6.010 1.742 19.371", "Ta 1.524 0.861 20.766", "Ta 7.511 6.122 20.767", "Ta 4.472 6.081 20.781", "Ta 2.999 3.505 20.783", "Ta 10.539 6.083 20.791", "Ta 4.496 0.863 20.803", "Ta 9.020 3.482 20.843", "Ta 6.007 3.479 20.857", "Ta 7.519 0.870 20.866", "N 10.509 4.342 21.984", "N 4.483 4.357 21.986", "N 12.018 6.946 21.991", "N 7.504 4.510 22.000", "N 9.160 1.657 22.003", "N 5.995 6.963 22.062", "N 5.902 1.678 22.077", "N 2.969 1.717 22.114", "N 8.972 6.950 22.118", "Mo 2.975 -0.020 23.654", "Si 5.285 6.551 23.707", "Si 7.448 5.036 23.714", "Si 9.589 1.343 23.716", "Si 2.987 2.552 23.764", "Si 9.707 6.548 23.767", "Si 5.327 1.342 23.775", "Mo 9.790 3.927 23.936", "Mo 5.165 3.935 23.969", "Mo 7.496 -0.088 23.971", "Si 11.974 5.192 24.121", "Si 7.537 2.621 24.210"]}, "notes_on_the_results": {"doubts": ["For the parted cell with a perfect face our DFT code warned of unconfirmed_nonmagnetic_state (in r²SCAN and r²SCAN+rVV10)."]}, "run_times": ["search for the interface's forms with the learned potentials PET-MAD-XS and PET-MAD, 3 runs (111 atoms): 569 to 1,305 s each on 16 vCPUs (AMD EPYC, Intel Xeon).", "r²SCAN relaxation of a bulk crystal, in our DFT code, 2 runs (2 to 6 atoms): 16 to 17 s each on 8 vCPUs (AMD EPYC).", "r²SCAN relaxation, in our DFT code, 8 runs (102 to 114 atoms): 94 to 200 s each on 16 vCPUs (AMD EPYC).", "r²SCAN relaxation, in our DFT code, 18 runs (105 to 141 atoms): 15 to 30 s each on one H200.", "anneals by molecular dynamics, and relaxations with a learned potential, and not DFT, 5 runs (105 to 120 atoms): 257 to 441 s each on one shared H100.", "r²SCAN single point, in our DFT code, 9 runs (105 to 141 atoms): 12 to 125 s each on one H200.", "search for the second interface's translation with the learned potential PET-MAD (141 atoms): 111 s on 8 vCPUs (AMD EPYC).", "r²SCAN relaxation, in our DFT code (141 atoms): 11 s on one H100.", "r²SCAN+rVV10 relaxation of a bulk crystal, in our DFT code (6 atoms): 24 s on 8 vCPUs (AMD EPYC).", "r²SCAN+rVV10 single point, in our DFT code, 4 runs (135 to 141 atoms): 49 to 170 s each on one H200.", "PBEsol relaxation of a bulk crystal, in our DFT code (6 atoms): 18 s on 8 vCPUs (AMD EPYC).", "PBEsol single point, in our DFT code, 2 runs (135 to 141 atoms): 27 to 30 s each on one H200.", "RPBE relaxation of a bulk crystal, in our DFT code (6 atoms): 25 s on 8 vCPUs (AMD EPYC).", "RPBE single point, in our DFT code, 3 runs (141 atoms): 32 to 44 s each on one H200.", "r²SCAN single point, in our DFT code (141 atoms): 212 s on one H100.", "PBEsol single point, in our DFT code, 2 runs (141 atoms): 40 to 43 s each on one H100.", "RPBE single point, in our DFT code (135 atoms): 37 s on one H100."]}